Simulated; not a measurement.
{"formula": "CmIrO4", "space_group": "P2_1/c", "property": "orbital make-up of the electronic states", "method": {"name": "r²SCAN, with Löwdin's projections of the states", "program": "our DFT code", "known_error": "In our tests on 61 crystals, our DFT code and VASP agreed within 0.05 eV on a centre and 1 point on a share nine times in ten, but another choice of orbitals often changes a share by 10 to 60% of itself, and typically moves a centre by 0.1 eV, or by 0.3 for an early metal's d and 0.7 for a metal's p."}, "notes": ["Our DFT code projects the states on free atoms' orbitals, made orthogonal by Löwdin's method, and our own script averages over energy, so counts and shares are approximate.", "A shell's centre is the mean energy of the middle 80% of its filled states, over all its element's atoms, and its marks are the means around their 10% and 90% points. Its count includes its share of the bonds, so a formally empty shell has one too.", "What a shell has below the lowest energy that is counted, as in the 2s bands of N, O and F, is left out, so its count can be short.", "Energies are from the Fermi level, and states are counted down to −12 eV. A shell may have gaps between its marks, so its centre is a mean and needn't be a level. Weight in a distant band can pull a mark far out, and the centre too.", "In reality the 5f states of Cm are much changed by spin–orbit coupling and by correlation, which are left out, so their figures are only a rough guide.", "Densities of states are of both spins, and are converged to about 5%, except beside narrow peaks and in dips. Those at the Fermi level are averaged over about 0.1 eV, so beside a steep edge they take in its tail.", "The rest of the states lies in shells that aren't named, such as most elements' outer s, or in no orbital, as between the atoms. Most metals' empty p shells aren't projected on, so their neighbours' counts and shares take in part of that weight.", "The d shell of Cm is wide enough to take in part of the neighbours' states, so its weight in the filled states and at the Fermi level can be too high.", "These states are calculated without spin–orbit coupling, which would split Ir 5d.", "The remaining notes are on the crystal's structure and ground state.", "Nearly all the compounds of Cm from which the hull is built are copies of like elements' compounds, so a missing competing phase is likelier than usual.", "Without a U, r²SCAN can turn an insulating oxide or halide with moments into a metal.", "The magnetic orders were compared without spin–orbit coupling, which is strong on Ir, and can change which is lowest.", "r²SCAN can give a metal moments that are too large, or that the real one lacks, and can choose the wrong order."], "values": {"filled_shells": {"Cm 6d": {"electrons_per_atom": 1.1, "centre_eV": -4.22, "lower_mark_eV": -6.7, "upper_mark_eV": -1.4}, "Cm 5f": {"electrons_per_atom": 7.1, "centre_eV": -1.65, "lower_mark_eV": -3.1, "upper_mark_eV": -0.9}, "Ir 5d": {"electrons_per_atom": 6.4, "centre_eV": -4.2, "lower_mark_eV": -7.5, "upper_mark_eV": -0.4}, "O 2p": {"electrons_per_atom": 4.8, "centre_eV": -3.97, "lower_mark_eV": -7.0, "upper_mark_eV": -1.3}}, "states_at_the_fermi_level_per_eV_per_atom": 0.29, "mean_states_per_eV_per_atom_in_ranges_from_the_fermi_level": {"−1.5 to 0 eV": 0.81, "−0.3 to 0 eV": 0.51, "0 to 0.3 eV": 0.27, "0 to 1.5 eV": 0.22}, "shares_at_the_fermi_level_percent": {"Ir 5d": 46, "O 2p": 38, "Cm 5f": 10, "Cm 6d": 2, "the rest": 3}, "states_at_the_fermi_level_per_eV_per_atom_of_its_element": {"Cm 6d": 0.038, "Cm 5f": 0.18, "Ir 5d": 0.82, "O 2p": 0.17}}, "structure": {"cell": {"a": 7.559, "b": 5.438, "c": 7.502, "beta": 99.89}, "sites": [["Cm", "4e", 0.16, 0.2229, 0.3977], ["Ir", "4e", 0.3379, 0.729, 0.2014], ["O", "4e", 0.1128, 0.527, 0.1755], ["O", "4e", 0.1828, 0.0047, 0.1268], ["O", "4e", 0.333, 0.6338, 0.948], ["O", "4e", 0.4412, 0.0906, 0.7974]], "relaxed_in": "r²SCAN", "starting_structure": "a guess, made by putting other elements into another crystal's structure, with its cell estimated from like compounds, by learned potentials and a fit to DFT's volumes"}, "ground_state": {"method": "r²SCAN", "program": "our DFT code", "energy_above_hull_meV_per_atom": 15, "magnetic_order": "ferrimagnetic"}, "notes_on_the_results": {"notes": ["Within 1.5 eV of the Fermi level the density of states, per eV and atom and averaged over about 0.1 eV, is highest (1.60) at the lower end of that range. Within 1.5 eV of the Fermi level it is lowest (0.000) at the upper end of that range.", "The remaining notes are on the crystal's structure and ground state.", "Spin–orbit coupling takes the ground state's density of states at the Fermi level from 0.29 to 0.41 per eV per atom."]}, "run_times": {"this_property": ["Our DFT code, r²SCAN single point with density of states (24 atoms, 175 k-points, 972-point k-mesh for the density of states, spin-polarised): 1.9 min on 16 vCPUs (AMD EPYC)."]}}